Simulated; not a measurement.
{"film": "amorphous In–Ga oxide (In:Ga = 2:1)", "defect": "one added F", "series": "Added F atoms in amorphous In–Ga oxide (In:Ga = 2:1), from site to site", "method": "Plane-wave PAW DFT in our DFT code, at the one k-point (¼, ¼, ¼) and at the film's own fixed lattice. r²SCAN found the structures, with the middle of a smooth cutoff at 330 eV in the searches and then at 540 eV. HSE06, DD-PBE0 and HISS are single points at those structures, at 510 eV. DD-PBE0 has 1/ε∞ = 0.259 of exact exchange, by the film's calculated ε∞, and HISS is a double range-separated hybrid. An even number of electrons was relaxed without spin, and then tested for a lower magnetic state in r²SCAN, but not in the hybrids. \"HSE06, relaxed\" is no single point, but has each structure converged again in HSE06. At each charge DFT relaxed starting structures about the site. Where a first round of those gave a form of the wanted sort, with an even number of electrons, a learned potential proposed more. The lowest form of that sort was taken, which needn't be the lowest in the cell. Where hops were searched, it then settled, step by step, into any lower minimum that it reaches with its charge kept, either over less than 0.2 eV or, if that minimum is no hop away, by a way no higher than its lowest hop. The film wasn't annealed about it. Only the ion F⁻ was searched, between the film's atoms or in the place of an O that it pushes out. The first starts lay within about 3.5 Å of the chosen O, and were followed wherever they relaxed to. A hop moves the defect by over 1.5 Å, or changes which anions are bonded to each other. It keeps its charge all the way, and in r²SCAN has a barrier back of at least 0.15 eV. Ways on which the charge leaves for a band weren't aimed at, and don't count. A move of under 2.5 Å counts only if the ion both loses a metal and gains one. Changing places with an O was hardly searched. A hop may only cross the void that it's in, and leaving that can take several times as much, so the lowest doesn't show how mobile it is. A hop's barrier is r²SCAN's highest saddle over the start, with no zero-point energy or correction for images. Where it has several, those within 0.1 eV of that one were tested too, and some lower ones, as where its prefactor is large. Its rate adds the waiting time over any of them that lengthens the wait by a quarter or more in some method. An untested one may still be the slowest. A rate is along that one way, and counts no time in any minimum but the start. A hop's end may fall further. A single hop may be undone, so these aren't the activation energies of diffusion. Climbing-image nudged elastic bands (NEBs) ran towards the likeliest neighbouring minima. A saddle was sought at each hump, and any that converged was relaxed down both sides, until saddles, or NEBs with no hump, joined the two ends, or a few rounds had run. The lowest hops found are given, with each sort of end in turn. Rates are from harmonic transition-state theory with quantum modes and no thermal expansion, times Skodje and Truhlar's tunnelling factor for a parabolic barrier. A prefactor is one saddle's rate divided by exp(−barrier/kT), so it includes the zero-point energy, which the barrier leaves out. Every method's rate has r²SCAN's prefactor, in which any other mode within 15 cm⁻¹ of zero counts as 15. The modes are the whole cell's, at the lower cutoff. Structures and charges are r²SCAN's. A way that was still unjoined after a few rounds of NEBs was dropped, unless those put it under every joined hop, in which case more were run. In, Ga and Zn count as bonded to O, F or N within 2.65, 2.35 and 2.5 Å, and to Cl within 0.35 more. Two anions are bonded within 2.1 Å, or 2.3 with Cl. A metal's count of O leaves out an added O₂. Its bond to O is broken or made if it passes that length by 0.15 Å on both sides.", "film's_making": "The film is modelled by 8 cubic, periodic and stoichiometric cells of 180 atoms, with no surface and no hydrogen of their own. A learned potential cooled each from a melt, at 10 K/ps from 1,900 to 700 K, at no pressure. r²SCAN relaxed the cells to zero pressure, though a cube keeps a shear stress of about 1 GPa, and aged them: it put a vacancy (neutral, and +2) or a proton at each O, or a hydride beside each metal atom, relaxed, undid that and relaxed again, and kept any form that was over 0.04 eV lower with no O–O or metal–metal bond. A wider search can still find lower ones. A sputtered or ALD film isn't made so, and its structure may differ.", "known_errors": "At 14 sites of seven such defects in two compositions, r²SCAN's search was repeated with about twice the starts and paths. Two, of F and Cl in an O's place, found lower starts and hadn't ended. Of the others' 14 lowest barriers, eight stayed within 0.05 eV, and six fell, by 3 to 23%, so a lower hop is often missed. Converged again in cells four times as large, in r²SCAN at the lower cutoff, 13 barriers moved by 0.06 eV (root mean square; 4% of their mean), and one of them by about 20%. Another, which moves 26 atoms, didn't converge there. At the same structures, 94 r²SCAN barriers, none of them O₂'s, differed in VASP by 0.05 eV (root mean square; 4% of their mean), and the oxide ion's by 9%. Against the RPA at the same structures, 131 barriers of F, Cl, N₂ and the oxide ion differed by 8% in r²SCAN, 4% in HSE06, 5% in DD-PBE0 and 14% in HISS (root mean squares, over their mean of 1.3 eV). These defects' prefactors weren't tested, and nor was the harmonic approximation.", "lab_check": "We know of no measured barrier or rate that is surely this defect's, so these values are unchecked.", "cell": {"atoms": "In48 Ga24 O108", "side_Å": 13.2, "film's_density_g/cm³": 6.44}, "site": "cell 5, site 160, an O that was chosen at random, apart from its cell's others", "charges": [{"charge": "−1", "start": {"it_is": "a fluoride ion", "its_anions": [{"atom": "F", "its_metals_(and_how_many_O_each_has)": "In at 2.25 Å (5 O), In at 2.25 Å (5 O), In at 2.42 Å (5 O)", "Bader_charge_e": -0.8}]}, "search": "21 relaxations at neighbouring places, 24 NEBs and 21 saddles, some of which may be the same", "hops": [{"hop": "F moves to another place", "its_move_Å": 3.06, "its_metals": {"kept": "none", "lost": "In3", "gained": "InGa"}, "saddles_on_the_way": 1, "film's_change": {"furthest_move": "F by 3.06 Å", "move_over_0.5_Å": "1 F, 4 O and 2 In", "bonds_broken": "3 In–O", "bonds_made": "4 In–O and 1 Ga–O"}, "saddle": {"its_unstable_mode_moves_most": "F", "its_anions": [{"atom": "F", "its_metals_(and_how_many_O_each_has)": "Ga at 1.85 Å (4 O)", "Bader_charge_e": -0.79}], "atoms_within_3.5_Å_of_the_moving_F_xyz": "F 0.00 0.00 0.00; Ga 1.35 0.88 -0.91; O 0.74 2.41 0.35; O 1.62 -0.88 -1.80; O -2.26 -1.21 1.12; In -2.85 0.35 -0.27; O 0.29 -1.36 2.71; O -1.85 1.65 -1.85; In 1.87 0.04 2.52; O -2.30 1.96 1.03; Ga -0.78 2.87 1.25; O 0.94 2.08 -2.36; O 3.06 -0.79 0.95; O -0.68 -3.14 -0.78; Ga -1.54 -1.10 2.75; O 3.00 1.65 -0.54", "imaginary_wavenumber_cm⁻¹": 96}, "end": {"it_is": "a fluoride ion", "its_anions": [{"atom": "F", "its_metals_(and_how_many_O_each_has)": "Ga at 1.94 Å (4 O), In at 2.16 Å (5 O)", "Bader_charge_e": -0.79}]}, "end_over_the_start_eV": {"r²SCAN": 0.49, "HSE06": 0.57, "DD-PBE0": 0.58, "HISS": 0.73}, "barrier_eV": {"r²SCAN": 0.8, "HSE06": 0.93, "DD-PBE0": 0.95, "HISS": 1.2, "HSE06, relaxed": 0.93}, "barrier's_range_across_methods": {"eV": 0.4, "percent_of_their_mean": 41}, "zero-point_change_eV": -0.07, "rates": {"100 °C": {"prefactor_THz": 170.0, "log10_of_the_rate_per_second": {"r²SCAN": 3.4, "HSE06": 1.7, "DD-PBE0": 1.4, "HISS": -2.0, "HSE06, relaxed": 1.7}, "range_in_decades": 5.4}, "250 °C": {"prefactor_THz": 130.0, "log10_of_the_rate_per_second": {"r²SCAN": 6.4, "HSE06": 5.2, "DD-PBE0": 5.0, "HISS": 2.6, "HSE06, relaxed": 5.2}, "range_in_decades": 3.8}, "400 °C": {"prefactor_THz": 120.0, "log10_of_the_rate_per_second": {"r²SCAN": 8.1, "HSE06": 7.1, "DD-PBE0": 7.0, "HISS": 5.1, "HSE06, relaxed": 7.1}, "range_in_decades": 3.0}}, "notes": ["At the end, relaxing in HSE06 led to another structure, with a move of 0.6 Å, so that has no value."]}, {"hop": "F moves to another place", "its_move_Å": 2.63, "its_metals": {"kept": "In2", "lost": "In", "gained": "Ga"}, "saddles_on_the_way": 3, "film's_change": {"furthest_move": "F by 2.63 Å", "move_over_0.5_Å": "1 F, 8 O, 3 In and 1 Ga", "bonds_broken": "5 In–O and 1 Ga–O", "bonds_made": "7 In–O and 2 Ga–O"}, "saddle": {"its_unstable_mode_moves_most": "F", "its_anions": [{"atom": "F", "its_metals_(and_how_many_O_each_has)": "In at 2.04 Å (5 O), In at 2.11 Å (5 O)", "Bader_charge_e": -0.79}], "atoms_within_3.5_Å_of_the_moving_F_xyz": "F 0.00 0.00 0.00; In 0.52 -1.93 0.40; In -0.33 1.99 -0.63; O -1.37 0.81 -1.91; O 1.85 -0.53 1.61; O 1.30 2.47 0.73; O -1.72 2.21 0.89; Ga 1.83 1.23 2.10; O -2.49 -0.98 1.53; O 2.15 -1.95 -1.09; O -0.95 -2.95 -0.83; Ga -0.77 -0.35 -3.22", "imaginary_wavenumber_cm⁻¹": 83}, "end": {"it_is": "a fluoride ion", "its_anions": [{"atom": "F", "its_metals_(and_how_many_O_each_has)": "Ga at 2.02 Å (4 O), In at 2.23 Å (5 O), In at 2.38 Å (5 O)", "Bader_charge_e": -0.8}]}, "end_over_the_start_eV": {"r²SCAN": 0.67, "HSE06": 0.72, "DD-PBE0": 0.72, "HISS": 0.8, "HSE06, relaxed": 0.73}, "barrier_eV": {"r²SCAN": 1.01, "HSE06": 0.96, "DD-PBE0": 0.95, "HISS": 0.9, "HSE06, relaxed": 0.97}, "barrier's_range_across_methods": {"eV": 0.11, "percent_of_their_mean": 12}, "zero-point_change_eV": 0.02, "rates": {"100 °C": {"prefactor_THz": 3.3, "log10_of_the_rate_per_second": {"r²SCAN": -1.2, "HSE06": -0.4, "DD-PBE0": -0.3, "HISS": 0.3, "HSE06, relaxed": -0.6}, "range_in_decades": 1.5}, "250 °C": {"prefactor_THz": 3.6, "log10_of_the_rate_per_second": {"r²SCAN": 2.8, "HSE06": 3.3, "DD-PBE0": 3.4, "HISS": 3.9, "HSE06, relaxed": 3.2}, "range_in_decades": 1.1}, "400 °C": {"prefactor_THz": 3.8, "log10_of_the_rate_per_second": {"r²SCAN": 5.0, "HSE06": 5.4, "DD-PBE0": 5.4, "HISS": 5.8, "HSE06, relaxed": 5.3}, "range_in_decades": 0.8}}, "notes": ["Much of the cell rearranges on the way, so its barrier and prefactor may depend strongly on the cell's size."]}], "barriers_of_the_other_hops_that_were_found,_in_r²SCAN_at_the_lower_cutoff_eV": [1.52, 1.78, 1.78, 2.04, 2.26, 2.46]}], "note_on_the_runs": "A run of rough relaxations has up to four, with the time of all and the steps of the longest.", "run_times": ["rough r²SCAN relaxations of a search, in our DFT code, 6 runs (181 atoms): 298 to 2,226 s each on 4 vCPUs (Intel Xeon).", "rough r²SCAN bands, with their saddles and descents, in our DFT code, 24 runs (181 atoms): 275 to 5,469 s each on 4 vCPUs (AMD EPYC, AMD EPYC 9755, Intel Xeon).", "r²SCAN saddle search and single point, in our DFT code, 2 runs (181 atoms): 358 to 437 s each on 8 vCPUs (AMD EPYC 9755).", "single points in HSE06, DD-PBE0, HISS, with the search for lower states, in our DFT code, 4 runs (181 atoms): 40 to 43 s each on one H100.", "HSE06 saddle search and single point, in our DFT code, 2 runs (181 atoms): 30 to 31 s each on one H100.", "r²SCAN relaxation and single point, in our DFT code, 2 runs (181 atoms): 305 to 310 s each on 8 vCPUs (AMD EPYC 9755).", "HSE06 relaxation and single point, in our DFT code, 2 runs (181 atoms): 24 to 46 s each on one H100.", "the whole cell's rough r²SCAN force constants, by finite differences, in our DFT code, 3 runs (181 atoms): 230 to 248 s each on one H100."]}